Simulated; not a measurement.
{"property": "segregation of a dopant, solute or vacancy to a planar fault", "host": "Rh", "host_structure": "fcc", "fault": "top of the slip by 1/6[1 1 -2] on (1 1 1)", "guest": "Au on a site of Rh", "series": ["Guests on sites of Rh at the top of the slip by 1/6[1 1 -2] on (1 1 1) in fcc Rh"], "definition": "A segregation energy is that of the cell with the guest at a site, less that with it at the reference, 9.9 Å from the fault's middle. A negative one means that the fault binds the guest. The crystal has slipped by 0.56 of the vector, where its energy is highest, so a negative one lowers the barrier to slip.", "method": "r²SCAN, with plane waves and PAW, in a fixed periodic cell of 120 sites, in which the faults lie 22 Å apart and the guest 9.3 Å from its images. The learned potential PET-MAD, which knows no charge, relaxed 15 starts, with the guest or its neighbours pushed off each site. r²SCAN relaxed every atom, from each ideal site, keeping each start's symmetry, with each atomic plane's centre held sideways. The plane waves faded out smoothly about a cutoff of 450 eV, with Gaussian smearing of 0.2 eV, and energies are taken to zero width. It was relaxed on 4×4×1 k-points, and its energy is on 7×7×2. The DFT code's search for lower electronic states ran on each final structure, on the coarser mesh, and included magnetic ones. PBEsol and RPBE repeated the main sites as single points on r²SCAN's structures, at 360 and 360 eV. The structures were scaled by 0.995 for PBEsol and 1.014 for RPBE, which brings the pure host to that functional's own volume. There is no spin–orbit coupling, and no vibration or temperature. Neighbours are listed out to 3.28 Å, or to 1.22 times the nearest one's distance if that is more.", "known_errors": "These segregation energies haven't been checked against measurements. Wider or longer cells, or denser k-meshes, moved the energies of ten substitutional solutes in nonmagnetic elemental metals by 0.005 eV (5%) on average, and at most by 0.02. Larger cells weren't tried in compounds. A search with three times the starts and no symmetry changed one of 13 cases drawn at random, none of them an interstitial, by over 0.01 eV. That was Ni in TiN, by 0.06, which can leave its site in several directions. A metal's expansion is an estimate, corrected by the finer mesh's stress and a guessed stiffness, and can differ by 0.05 Å from its relaxed structure's.", "segregation_energy_on_the_site_nearest_the_fault's_middle_eV": {"r2SCAN": -0.18, "PBEsol": -0.176, "RPBE": -0.162}, "agreement": "The methods agree on the sign. They span 0.018, or 10% of their mean size.", "sites": [{"height_ang": -1.14, "segregation_energy_eV": {"r2SCAN": -0.18, "PBEsol": -0.176, "RPBE": -0.162}, "r2SCAN": {"without_the_guest": {"neighbours_ang": "2 Rh at 2.649, 3 Rh at 2.680, 6 Rh at 2.688, 1 Rh at 3.193", "bader_charge_e": -0.01}, "neighbours_ang": "2 Rh at 2.687, 2 Rh at 2.721, 4 Rh at 2.734, 2 Rh at 2.742, 1 Rh at 2.764, 1 Rh at 3.173", "move_off_the_site_ang": 0.03, "bader_charge_e": -0.28, "segregation_on_the_coarser_mesh_eV": -0.17}}, {"height_ang": -3.32, "segregation_energy_eV": {"r2SCAN": 0.036, "PBEsol": 0.042, "RPBE": 0.036}, "r2SCAN": {"without_the_guest": {"neighbours_ang": "3 Rh at 2.680, 9 Rh at 2.687", "bader_charge_e": 0.01}, "neighbours_ang": "4 Rh at 2.724, 7 Rh at 2.732, 1 Rh at 2.739", "move_off_the_site_ang": 0.01, "bader_charge_e": -0.26, "segregation_on_the_coarser_mesh_eV": 0.035}}, {"height_ang": -5.52, "segregation_energy_eV": {"r2SCAN": 0.033}, "r2SCAN": {"without_the_guest": {"neighbours_ang": "12 Rh at 2.687", "bader_charge_e": 0.0}, "neighbours_ang": "6 Rh at 2.727, 6 Rh at 2.735", "move_off_the_site_ang": 0.0, "bader_charge_e": -0.27, "segregation_on_the_coarser_mesh_eV": 0.028}}, {"height_ang": -7.71, "segregation_energy_eV": {"r2SCAN": 0.007}, "r2SCAN": {"without_the_guest": {"neighbours_ang": "12 Rh at 2.688", "bader_charge_e": 0.0}, "neighbours_ang": "6 Rh at 2.728, 6 Rh at 2.736", "move_off_the_site_ang": 0.0, "bader_charge_e": -0.27, "segregation_on_the_coarser_mesh_eV": 0.003}}, {"height_ang": -9.91, "role": "the reference", "stands_at_eV": 0.0, "r2SCAN": {"without_the_guest": {"neighbours_ang": "12 Rh at 2.688", "bader_charge_e": 0.0}, "neighbours_ang": "6 Rh at 2.728, 6 Rh at 2.736", "move_off_the_site_ang": 0.0, "bader_charge_e": -0.27}}], "change_in_the_fault's_energy_for_each_percent_of_those_sites_mJ_per_m2": {"about": "It's an estimate for dilute guests spread at random, with no segregation. One part sums the energies on the 6 atomic planes of Rh nearest the fault, and is uncertain by about 1.1, from the reference alone. The other is from the fault's own stress, as each per cent changes the lattice by +0.087%, taken as alike along all axes.", "r2SCAN": -6.0, "its_parts": {"from_the_sites": -5.7, "from_the_lattice": -0.3}}, "relaxation_volume_at_the_reference_from_the_cell's_pressure_r2SCAN_ang3": 3.6, "clean_fault_r2SCAN": {"energy_mJ_per_m2": 496, "expansion_along_the_normal_ang": 0.06, "volume_for_each_site_ang3": 13.77}, "perfect_crystal_r2SCAN": {"space_group": "Fm-3m (225)", "unstrained_cell_to_which_the_indices_refer": {"a_ang": 3.801, "b_ang": 3.801, "c_ang": 3.801, "alpha": 90.0, "beta": 90.0, "gamma": 90.0}, "bulk_modulus_at_fixed_shape_and_sites_GPa": 281}, "structures_r2SCAN": {"about": "The atoms are those nearest the guest, in Å from it, with z along the fault's normal.", "cell_ang": [[8.063, -4.655, 0.0], [0.0, 9.311, 0.0], [-0.591, 1.21, 22.007]], "at_a_height_of_-1.14_ang": ["Au 0.000 0.000 0.000", "Rh -0.616 1.230 2.308", "Rh 0.757 -1.149 2.308", "Rh 2.720 -0.004 -0.028", "Rh 1.356 2.359 -0.029", "Rh 1.350 -2.376 -0.028", "Rh -1.382 2.358 -0.028", "Rh -1.371 -2.367 -0.033", "Rh -2.735 -0.005 -0.035", "Rh 1.351 -0.794 -2.249", "Rh -0.013 1.567 -2.250", "Rh -1.375 -0.794 -2.263", "Rh -1.942 -1.121 2.245", "Rh 2.081 1.202 2.252", "Rh 2.672 1.543 -2.219", "Rh -0.008 -3.103 -2.215", "Rh -2.691 1.545 -2.214", "Rh -0.598 -3.449 2.252", "Rh -3.286 1.208 2.252", "Rh 0.742 3.532 2.254", "Rh 3.430 -1.122 2.255", "Rh -0.603 -0.348 4.443", "Rh -1.948 3.538 2.259", "Rh 2.091 -3.457 2.258", "Rh 4.022 2.322 -0.036", "Rh -0.011 4.644 -0.032", "Rh 4.017 -2.331 -0.031", "Rh 4.026 -0.783 -2.224", "Rh -1.351 3.878 -2.223", "Rh 2.683 -3.109 -2.222"], "at_the_reference": ["Au 0.000 0.000 0.000", "Rh -1.364 -2.362 0.000", "Rh 1.364 -2.362 0.000", "Rh 1.364 2.363 0.000", "Rh 2.728 0.001 0.000", "Rh -2.728 0.000 0.000", "Rh -1.364 2.363 0.000", "Rh 1.365 -0.786 -2.236", "Rh 0.000 -1.576 2.237", "Rh -1.365 0.789 2.236", "Rh -1.366 -0.788 -2.237", "Rh 0.000 1.577 -2.236", "Rh 1.366 0.789 2.236", "Rh 2.683 -1.549 2.196", "Rh -2.683 1.549 -2.196", "Rh 2.683 1.550 -2.196", "Rh -2.683 -1.549 2.197", "Rh 0.000 -3.098 -2.196", "Rh 0.000 3.099 2.196", "Rh -4.031 -2.327 0.000", "Rh 0.000 -4.655 0.000", "Rh -4.032 2.328 0.000", "Rh -2.693 -3.105 -2.201", "Rh 1.343 -3.884 2.201", "Rh 2.693 -3.105 -2.201", "Rh -4.036 0.780 2.201", "Rh 2.693 3.105 2.201", "Rh 4.036 -0.779 -2.201", "Rh -1.343 3.885 -2.201", "Rh -2.693 3.105 2.201"]}, "run_times": ["r²SCAN relaxation of the perfect crystal, in the DFT code (1 atoms): 13 s on 8 vCPUs (AMD EPYC).", "r²SCAN single points of the perfect crystal, in the DFT code (10 atoms): 175 s on 8 vCPUs (AMD EPYC).", "r²SCAN relaxations and single points along a slip, in the DFT code, 2 runs (10 atoms): 179 to 1,861 s each on 16 vCPUs (AMD EPYC).", "a search of a guest's sites and forms on the learned potential PET-MAD (120 atoms): 53 s on 16 vCPUs (AMD EPYC).", "r²SCAN runs of the wide cell without a guest, in the DFT code, 2 runs (120 atoms): 581 to 1,125 s each on 16 vCPUs (AMD EPYC, Intel Xeon).", "r²SCAN relaxation and single point of a guest at one site, in the DFT code, 5 runs (120 atoms): 1,511 to 6,085 s each on 16 vCPUs (AMD EPYC, Intel Xeon).", "PBEsol search for the perfect crystal's volume, in the DFT code (1 atoms): 7 s on 8 vCPUs (AMD EPYC).", "PBEsol single points on r²SCAN's structures, in the DFT code, 3 runs (120 atoms): 1,009 to 1,879 s each on 16 vCPUs (Intel Xeon, Intel Xeon 6975P-C, Intel Xeon Platinum 8488C).", "RPBE search for the perfect crystal's volume, in the DFT code (1 atoms): 8 s on 8 vCPUs (AMD EPYC).", "RPBE single points on r²SCAN's structures, in the DFT code, 3 runs (120 atoms): 848 to 1,637 s each on 16 vCPUs (AMD EPYC, Intel Xeon 6975P-C, Intel Xeon Platinum 8375C)."]}